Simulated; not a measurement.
{"formula": "MgTa6C3S6", "space_group": "C2/m", "property": "plasma frequency and Fermi velocity", "method": {"name": "r²SCAN", "program": "The DFT code and BoltzTraP2 26.3.1", "known_error": "In our tests on 28 metals, its plasma frequencies missed the measured ones by 13% in the median and were mostly too high, most of all in the magnets Fe and FeSn, at 1.7 and 2.6 times the measured."}, "notes": ["BoltzTraP2 interpolated the bands from 1738 irreducible k-points. The sums over the Fermi surface are at 300 K, without spin–orbit coupling. The plasma frequency is Drude's, unscreened. All electrons are taken to have one mean free path λ, which isn't calculated. Correlations that make electrons heavier are left out."], "values": {"plasma_frequency_eV": 4.14, "rms_fermi_velocity_1e5_m_per_s": 6.76, "resistivity_times_mean_free_path_1e-16_ohm_m2": 20.2, "lowest_plasma_frequency_eV": 1.05, "highest_plasma_frequency_eV": 5.01, "resistivity_times_mean_free_path_along_best_axis_1e-16_ohm_m2": 13.8, "resistivity_times_mean_free_path_along_worst_axis_1e-16_ohm_m2": 245}, "structure": {"cell": {"a": 5.751, "b": 9.971, "c": 9.093, "beta": 102.18}, "sites": [["Mg", "2a", 0, 0, 0], ["Ta", "4i", 0.1245, 0, 0.3749], ["Ta", "8j", 0.1238, 0.3334, 0.3721], ["C", "2d", 0, 0.5, 0.5], ["C", "4h", 0, 0.1678, 0.5], ["S", "4i", 0.2721, 0, 0.8113], ["S", "8j", 0.2303, 0.1674, 0.1892]], "relaxed_in": "r²SCAN", "starting_structure": "a guess, made by putting other elements into another crystal's structure, and relaxing or resizing it with learned potentials"}, "ground_state": {"method": "r²SCAN", "program": "dft", "energy_above_hull_meV_per_atom": 0, "magnetic_order": "none"}, "notes_on_the_results": {"notes": ["The plasma frequency is 5.01 eV along b, 5.01 along a and 1.05 normal to the ab plane, with a root mean square of 4.14. On their own k-mesh, these sums have 0.23 states per eV and atom at the Fermi level.", "The resistivity times λ is 13.8 × 10⁻¹⁶ Ω m² along b, 13.9 along a and 245 normal to the ab plane, with a harmonic mean of 20.2."]}, "run_times": {"this_property": ["r²SCAN single point with band energies, 8 runs (16 atoms, 196 k-points): from 13 s (bands at 93 k-points) to 38 s (bands at 869 k-points) on 16 vCPUs (AMD EPYC), summing to 3.2 min.", "BoltzTraP2, band interpolation and Boltzmann transport, 4 runs (16 atoms, 6 bands): from 5 s (93 irreducible k-points) to 14 s (1,738 irreducible k-points) on 4 vCPUs (AMD EPYC), summing to 30 s.", "Together these used 53 vCPU-minutes."]}}